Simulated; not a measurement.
{"material": "Fd-3m TiW(100) [bcc (100)] on P-4m2 HgCdTe₂(001) [zincblende (100)]", "family": "metals on semiconductors and insulators", "design": {"substrate": "HgCdTe2", "film": "TiW", "fit": 1}, "method": "One abrupt interface between two stoichiometric slabs in vacuum, at 0 K, with the film strained to the substrate. Indices are on the axes of each space group's standard setting. Each crystal was relaxed beforehand in r²SCAN+rVV10 in VASP. The learned potential PET-MAD ranked its faces and endings, and with D3 chose the arrangement, and but for magnetic metals and some other magnets set the film's thinning and inner displacements and each slab's far face, which DFT holds as they are. r²SCAN+rVV10 in our DFT code (PAW, 480 eV, dipole correction) relaxed up to 6 Å on each side of the interface, and the same atoms of each slab alone, for up to three pairs of endings. The values are those of the pair with the highest work of separation less the cost of its two cuts, which is the potential's less what the bare slabs gain in DFT. Band edges are those of the unstrained bulk crystals in HSE06, plus any spin–orbit shift from r²SCAN in VASP, lined up by the atoms' potentials in each slab's middle, and followed to the interface along any field there.", "check_against_measurements": {"summary": "The barriers were compared with published measurements on 249 pairs, whatever face was measured and with a pair's two barriers related by its measured gap, and were 0.45 eV off for electrons and 0.53 for holes (root mean square), with the largest misses on wide gaps. Their differences between two substrates under one metal beat predicting none, though for electrons only narrowly without the gaps of over 5 eV, but those between two metals on one substrate didn't: they were 0.44 eV off against 0.38, though 70% of those measured at 0.2 eV or more had the right sign. The works were compared with those of 62 pairs, mostly from liquid drops on ceramics or glass and then raised by 28% (the median by which the solid metals' calculated surface energies exceed their liquids' measured surface tensions), and were 0.76 J/m² too high on average, most of all on nitrides, SiC and diamond, and their differences were worse than predicting none (1.04 against 0.54 J/m²). The dipole is unchecked. Where two metals' barriers were calculated to differ by 0.65 eV or more, the measured difference was typically a third of that, so a ranking of metals is the calculation's, and may not hold in real contacts. The 25 electron barriers that were calculated at 0.6 eV or less, with 1.5 eV or more for holes, were 0.5 eV too low on average. About a fifth of the library was added after this comparison: most of its magnets, ordered alloys and semimetals, every crystal of over 24 atoms, and those with Pr, Nd or a noble gas. Eleven electron barriers with those metals, seven of them Cr's, were then 0.77 eV off, or 0.43 without Cr on BN, which was 2.2 eV too low. Three more were stopped unfinished.", "properties": {"electron barrier": {"bar": "missed, with an error in a change of substrate of 0.63 eV, against a bar of 0.40 and 1.31 for predicting no change", "least_change_taken_as_resolved": "0.65 eV"}, "hole barrier": {"bar": "missed, with an error in a change of substrate of 0.80 eV, against a bar of 0.40 and 1.71 for predicting no change", "least_change_taken_as_resolved": "0.8 eV"}}, "failed": {"a barrier's change between two metals on one substrate": "an error of 0.44 eV, against a bar of 0.40 and 0.38 for predicting no change", "work of separation": "an error in a change of 1.04 J/m², against a bar of 0.45 and 0.54 for predicting no change"}}, "warnings": ["Spin–orbit coupling may close or invert HgCdTe₂'s gap, which these edges don't allow for, so they may be out by a few tenths of an eV.", "Under this face, HgCdTe₂'s ordered cell has planes with unlike shares of Hg and Cd, where a random alloy's are alike. So its bare levels and the values belong to this ordering and ending, and needn't be the alloy's.", "HgCdTe₂ is a small ordered cell, which stands for a crystal whose mixed atoms are usually disordered. Its gap and band edges may differ from a random one's by a few tenths of an eV.", "TiW is a small ordered cell, which stands for a crystal whose mixed atoms are usually disordered.", "Nothing tests how far the two crystals would react in time, or whether this interface could be grown. Other faces, endings or oxygen contents can give very different values."], "caution": "Some of these results are doubtful; see the notes after them.", "substrate": {"formula": "HgCdTe2", "space_group": "P-4m2", "lattice_lengths_A": [4.609, 4.609, 6.555], "face": "(001)", "cells_in_the_ending": 2, "outer_planes_before_relaxing": "Hg, Te₂ at 1.6 Å", "on_the_relaxed_bare_face": "each element's outermost atom lies at a depth of 0.0 Å for Hg, 0.1 Å for Te and 1.8 Å for Cd", "hse06_gap_eV": 0.43, "r2scan_rvv10_gap_without_spin_orbit_coupling_eV": 0.29, "spin_orbit_coupling_included": true, "bare_ionisation_energy_eV": 5.08, "bare_electron_affinity_eV": 4.64}, "film": {"formula": "TiW", "space_group": "Fd-3m", "lattice_lengths_A": [6.341, 6.341, 6.341], "face": "(100)", "cells_in_the_ending": 1, "outer_planes_before_relaxing": "TiW, TiW at 1.6 Å", "on_the_relaxed_bare_face": "each element's outermost atom lies at a depth of 0.0 Å for Ti and 0.2 Å for W", "note": "The lattice lengths are the unstrained crystal's, and the bare levels the strained film's.", "bare_work_function_eV": 3.72}, "fit": "2 cells of TiW(100) on 2 of HgCdTe₂(001), with [010] along [110], in 42.5 Å² and 64 atoms; the film is strained by +2.8% and +2.8% in the plane and −3.5% along its normal", "values": {"electron_barrier_eV": -0.62, "hole_barrier_eV": 1.05, "work_of_separation_J_per_m2": 2.44, "shortest_distance_across_A": 2.85, "interface_dipole_eV": -0.3}, "standard_errors": {"electron_barrier_eV": 0.62, "hole_barrier_eV": 0.62, "interface_dipole_eV": 0.62}, "definitions": {"electron_barrier_eV": "The substrate's conduction edge less the Fermi level.", "hole_barrier_eV": "The Fermi level less the substrate's valence edge.", "work_of_separation_J_per_m2": "The energy to part the interface into two relaxed slabs, with the film still strained.", "shortest_distance_across_A": "The shortest distance between an atom of the substrate and one of the film.", "interface_dipole_eV": "How far joining raises the film's levels against the substrate's, from where a common vacuum level puts them.", "standard_errors": "Rough allowances for tied endings, a field in a slab, charge in r²SCAN's bands or a semimetal's gap on the k-mesh. They aren't statistical, and leave out the method's own error."}, "search": ["the learned potential PET-MAD, with D3's dispersion, relaxed 32 placings, and has a work of separation of 2.54 J/m² for this one", "HgCdTe₂(001) is made neutral by a partly filled outer plane, and ends, before relaxing and in 2 cells of its face, in Hg, Te₂ at 1.6 Å", "TiW ends, before relaxing and in one cell of its face, in TiW, TiW at 1.6 Å", "HgCdTe₂'s indices are on its ordered cell's axes, and its (001) is the (100) face of its parent zincblende", "TiW's indices are on its ordered cell's axes, and its (100) is the (100) face of its parent bcc"], "other_endings": [], "bonding": "shortest distance across 2.85 Å (Ti–Te, the film's atom first); contacts within 1.17 times their covalent radii and 0.7 Å of both atoms' shortest: Ti–Te 14.1 per nm² at 2.85–3.12 Å, Ti–Hg 4.7 per nm² at 2.86–2.89 Å, Ti–Cd 4.7 per nm² at 2.90–2.94 Å, W–Te 9.4 per nm² at 2.92 Å, W–Hg 7.1 per nm² at 2.94–3.17 Å, W–Cd 7.1 per nm² at 2.95–3.19 Å", "structure": {"cell_A": [[4.609, 4.609, 0.0], [-4.609, 4.609, 0.0], [0.0, 0.0, 50.4]], "symbols": "Hg Te Te Cd Cd Te Te Hg Hg Te Te Cd Cd Te Te Hg Hg Te Te Cd Cd Te Te Hg Hg Te Te Cd Cd Te Te Hg Ti W Ti W Ti W Ti W Ti W Ti W Ti W Ti W Ti W Ti W Ti W Ti W Ti W Ti W Ti W Ti W", "substrate_atoms": 32, "positions_from_the_learned_potential_A": [[0.0, 0.0, 7.56], [0.0, 6.58, 7.67], [-0.0, 2.63, 7.68], [-2.3, 6.91, 9.37], [2.3, 6.9, 9.37], [2.32, 4.6, 11.0], [-2.32, 4.6, 11.0], [0.0, 0.0, 12.65], [0.0, 4.61, 12.65], [-0.0, 6.91, 14.3], [0.0, 2.3, 14.3], [-2.3, 6.91, 15.93], [2.3, 6.91, 15.93], [2.3, 4.61, 17.56], [-2.3, 4.61, 17.56], [0.0, 0.0, 19.21], [0.0, 4.61, 19.21], [-0.0, 6.91, 20.85], [0.0, 2.3, 20.85], [-2.3, 6.91, 22.48], [2.3, 6.91, 22.48], [2.3, 4.61, 24.12], [-2.3, 4.61, 24.12], [0.0, 0.0, 25.76], [0.0, 4.61, 25.76], [0.26, 6.92, 27.5], [-0.38, 2.31, 27.42], [-2.36, 6.85, 28.21], [0.23, 6.95, 30.37], [2.49, 4.66, 30.55], [-2.13, 4.61, 30.53], [0.15, 2.33, 30.35], [0.19, 6.94, 42.84], [-2.13, 4.65, 42.62], [-4.43, 4.64, 41.35], [-2.13, 2.34, 41.33], [-2.13, 4.64, 39.79], [0.18, 6.95, 39.76], [-2.12, 2.34, 38.23], [-4.43, 4.64, 38.23], [0.18, 6.95, 36.71], [-2.12, 4.64, 36.72], [-4.43, 4.64, 35.16], [-2.12, 2.33, 35.19], [-2.13, 4.64, 33.62], [0.18, 6.94, 33.61], [-2.09, 2.34, 32.17], [-4.43, 4.65, 32.27], [0.19, 2.33, 42.84], [2.48, 4.65, 42.62], [0.18, 4.64, 41.35], [-2.13, 6.95, 41.33], [2.48, 4.64, 39.79], [0.18, 2.34, 39.76], [-2.12, 6.95, 38.23], [0.18, 4.64, 38.23], [0.18, 2.34, 36.72], [2.48, 4.64, 36.72], [0.18, 4.64, 35.16], [-2.12, 6.95, 35.19], [2.49, 4.63, 33.61], [0.18, 2.34, 33.64], [-2.16, 6.94, 32.1], [0.18, 4.64, 32.26]], "relaxed_positions_A": [[0.0, 0.0, 7.56], [0.0, 6.58, 7.67], [-0.0, 2.63, 7.68], [-2.3, 6.91, 9.37], [2.3, 6.9, 9.37], [2.32, 4.6, 11.0], [-2.32, 4.6, 11.0], [0.0, 0.0, 12.65], [0.0, 4.61, 12.65], [0.0, 6.91, 14.3], [0.0, 2.3, 14.3], [-2.3, 6.91, 15.93], [2.3, 6.91, 15.93], [2.3, 4.61, 17.56], [-2.3, 4.61, 17.56], [0.0, 0.0, 19.21], [0.0, 4.61, 19.21], [0.0, 6.91, 20.85], [0.0, 2.3, 20.85], [-2.3, 6.91, 22.48], [2.3, 6.91, 22.48], [2.3, 4.61, 24.12], [-2.3, 4.61, 24.12], [0.0, 0.0, 25.76], [0.0, 4.61, 25.76], [0.34, 6.92, 27.46], [-0.34, 2.31, 27.45], [-2.31, 6.87, 28.11], [0.21, 6.95, 30.38], [2.47, 4.63, 30.44], [-2.14, 4.64, 30.44], [0.14, 2.34, 30.42], [0.17, 6.94, 42.8], [-2.14, 4.65, 42.58], [-4.44, 4.64, 41.31], [-2.14, 2.34, 41.29], [-2.14, 4.64, 39.75], [0.17, 6.94, 39.72], [-2.14, 2.33, 38.19], [-4.44, 4.64, 38.19], [0.17, 6.94, 36.67], [-2.14, 4.64, 36.67], [-4.44, 4.64, 35.09], [-2.14, 2.33, 35.12], [-2.14, 4.64, 33.56], [0.16, 6.94, 33.57], [-2.12, 2.33, 32.18], [-4.45, 4.64, 32.23], [0.17, 2.33, 42.8], [2.47, 4.65, 42.58], [0.16, 4.64, 41.31], [-2.14, 6.94, 41.29], [2.47, 4.64, 39.75], [0.17, 2.33, 39.72], [-2.14, 6.94, 38.19], [0.17, 4.64, 38.19], [0.17, 2.34, 36.67], [2.47, 4.64, 36.67], [0.16, 4.64, 35.09], [-2.14, 6.94, 35.12], [2.47, 4.63, 33.56], [0.17, 2.33, 33.59], [-2.15, 6.94, 32.13], [0.16, 4.65, 32.23]], "largest_force_eV_per_A": 0.076}, "notes_on_the_results": {"known_limit": "Against measurements of liquid metals on crystals with a gap, this method's works of separation did worse than predicting no change. They are those of ideal, clean faces, and can be many times the measured ones, above all on diamond, SiC and nitrides. ", "warnings": ["HgCdTe₂'s bare levels, and so the dipole, are those of its partly filled plane, and may be far from a real surface's. So may the line-up, where the crystals hardly bond.", "The Fermi level has reached r²SCAN's own conduction band, whose carriers hold it back, so the barriers are less sure. The edges are read just behind the relaxed atoms.", "A negative barrier's size isn't reliable, since the edges were corrected after the charge had settled, and the k-mesh misses the band's extremum. It means that there is little or no barrier, and that the other is about the gap.", "The joined cell has rearranged, moving an atom of Hg in HgCdTe₂ by 3.0 Å, and another search could end elsewhere.", "Alone, the slab of HgCdTe₂ has rearranged, moving an atom of Hg by 1.5 Å. Its bare levels are that slab's, and the work is measured against it."]}, "run_times": ["structure search with the learned potential PET-MAD and D3 (64 atoms): 194 s on 16 vCPUs (AMD EPYC).", "r²SCAN+rVV10 potentials and edges of a bulk crystal in our DFT code (4 atoms): 4 s on 16 vCPUs (AMD EPYC).", "HSE06 band edges of a bulk crystal in our DFT code (4 atoms): 8 s on 16 vCPUs (AMD EPYC).", "r²SCAN+rVV10 relaxation of a slab in our DFT code, 3 runs (32 to 64 atoms): 51 to 295 s each on 16 vCPUs (AMD EPYC, Intel Xeon).", "r²SCAN+rVV10 single point of a slab in our DFT code, 3 runs (32 to 64 atoms): 41 to 240 s each on 16 vCPUs (Intel Xeon)."]}